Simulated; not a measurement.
{"material": "amorphous Si₄₉Y₄₂Al₉ oxynitride with 10% N", "family": "silicate, aluminate and oxynitride glasses", "design": {"Al": 9, "Mg": 0, "Sr": 0, "La": 0, "Y": 42, "Sc": 0, "Ta": 0, "Ti": 0, "nitrogen": 10}, "nominal_atomic_percent": {"Si": 18.41, "Y": 15.78, "Al": 3.38, "O": 56.19, "N": 6.24}, "method": "One small cell of this glass, which a learned potential quenched from the melt. r²SCAN in the DFT code relaxed the atoms without spin, in a cell whose volume the potential had set, and HSE06 was run on the result. A gap lies between a cell's highest filled and lowest empty levels at Γ, so tail and defect states count. The formation energy is from the elements' crystals and O₂ and N₂ molecules, with no correction. The quench is many orders of magnitude faster than any real melt's, and the glass has no hydrogen or pores, so a deposited film may be denser or lighter. This composition may crystallise, unmix or lose nitrogen when it is really melted.", "check_against_measurements": "None of these values has been checked against measurements.", "atoms_in_the_cell": {"Al": 3, "N": 5, "O": 45, "Si": 15, "Y": 12}, "shows_crystalline_order": false, "formation_energy_ev_per_atom": -3.073, "r2scan_gap_ev": 4.348, "hse06_gap_ev": 5.294, "relaxation": {"converged": true, "steps": 8, "energy_change_ev": -0.132, "largest_force_left_ev_per_angstrom": 0.029}, "structure_from_the_learned_potential": {"cubic_cell_side_angstrom": 10.201, "positions_angstrom": {"Al": [[3.826, 3.967, 5.602], [0.382, 8.514, 9.799], [5.636, 5.806, 8.289]], "N": [[8.327, 7.783, 6.654], [9.938, 9.196, 3.927], [0.512, 9.425, 1.219], [1.145, 10.065, 8.982], [0.051, 6.836, 2.309]], "O": [[5.998, 4.293, 9.19], [9.269, 2.865, 7.968], [3.312, 1.366, 8.634], [9.551, 1.548, 0.192], [5.383, 5.452, 1.287], [8.208, 8.59, 2.066], [2.894, 5.47, 5.817], [3.773, 1.384, 3.6], [6.564, 8.031, 4.632], [6.671, 1.381, 8.068], [6.332, 7.141, 9.273], [5.819, 8.014, 1.736], [3.882, 7.72, 4.371], [7.313, 2.953, 6.047], [8.552, 5.076, 6.831], [1.118, 4.78, 0.795], [9.81, 6.193, 4.871], [4.841, 3.133, 6.79], [3.802, 3.463, 0.201], [9.888, 0.199, 6.216], [1.336, 8.09, 5.758], [5.96, 6.169, 6.576], [9.758, 4.218, 3.216], [8.457, 4.603, 0.038], [6.144, 2.906, 1.265], [1.945, 1.693, 0.655], [3.185, 9.199, 7.38], [7.725, 5.914, 3.012], [4.849, 4.22, 4.149], [2.757, 6.57, 2.032], [0.962, 2.035, 3.476], [0.419, 6.261, 7.497], [2.026, 0.261, 5.104], [1.691, 3.264, 8.671], [8.404, 1.891, 3.728], [8.975, 7.889, 9.618], [1.493, 7.125, 9.987], [9.905, 3.073, 5.548], [2.486, 2.739, 5.495], [6.447, 0.14, 2.985], [3.684, 9.257, 9.979], [3.963, 6.134, 8.703], [5.896, 1.007, 5.499], [5.907, 8.821, 6.929], [6.909, 10.123, 0.321]], "Si": [[8.7, 3.502, 6.595], [5.291, 4.049, 0.456], [6.071, 2.097, 6.742], [2.893, 9.963, 8.793], [9.281, 5.761, 3.354], [6.758, 9.367, 1.74], [2.35, 1.676, 4.255], [1.359, 6.273, 1.228], [9.746, 2.745, 3.899], [0.653, 9.473, 5.268], [0.682, 0.68, 0.343], [6.712, 7.579, 6.201], [9.36, 6.481, 6.473], [2.725, 2.522, 9.689], [9.837, 8.627, 2.388]], "Y": [[0.063, 4.685, 9.149], [5.839, 2.279, 3.412], [2.044, 6.677, 4.198], [4.343, 9.517, 5.426], [2.503, 6.97, 7.398], [7.33, 9.078, 8.608], [7.669, 6.475, 0.715], [1.013, 1.729, 7.169], [7.943, 9.987, 4.689], [7.69, 2.403, 9.841], [5.494, 6.342, 3.518], [4.196, 7.303, 0.364]]}}, "structure_relaxed_by_dft": {"cubic_cell_side_angstrom": 10.201, "positions_angstrom": {"Al": [[3.851, 3.991, 5.64], [0.352, 8.457, 9.758], [5.62, 5.803, 8.298]], "N": [[8.312, 7.819, 6.639], [10.037, 9.203, 3.9], [0.506, 9.375, 1.165], [1.14, 10.017, 8.932], [0.001, 6.819, 2.277]], "O": [[5.995, 4.295, 9.206], [9.313, 2.881, 7.953], [3.276, 1.351, 8.618], [9.518, 1.448, 0.125], [5.348, 5.422, 1.304], [8.201, 8.67, 2.202], [2.892, 5.486, 5.825], [3.779, 1.405, 3.604], [6.512, 8.034, 4.658], [6.708, 1.407, 8.08], [6.303, 7.133, 9.303], [5.832, 7.973, 1.782], [3.873, 7.711, 4.338], [7.312, 3.036, 6.08], [8.608, 5.109, 6.88], [1.102, 4.72, 0.824], [9.806, 6.203, 4.868], [4.846, 3.123, 6.818], [3.8, 3.424, 0.214], [9.903, 0.207, 6.177], [1.379, 8.118, 5.751], [5.958, 6.178, 6.587], [9.73, 4.219, 3.19], [8.489, 4.609, 10.19], [6.16, 2.904, 1.258], [1.918, 1.644, 0.631], [3.223, 9.227, 7.317], [7.706, 5.897, 3.037], [4.869, 4.215, 4.184], [2.698, 6.557, 2.032], [0.98, 2.05, 3.492], [0.421, 6.387, 7.499], [2.06, 0.305, 5.143], [1.704, 3.269, 8.677], [8.428, 1.87, 3.692], [8.919, 7.877, 9.64], [1.417, 7.033, 9.962], [9.897, 3.104, 5.524], [2.501, 2.772, 5.509], [6.369, 0.119, 3.025], [3.654, 9.197, 9.917], [3.948, 6.136, 8.721], [5.944, 1.037, 5.506], [5.888, 8.819, 6.962], [6.851, 10.07, 0.364]], "Si": [[8.726, 3.534, 6.594], [5.282, 4.03, 0.461], [6.106, 2.117, 6.75], [2.891, 9.942, 8.743], [9.268, 5.763, 3.359], [6.728, 9.349, 1.788], [2.37, 1.71, 4.277], [1.322, 6.221, 1.228], [9.756, 2.751, 3.886], [0.705, 9.499, 5.261], [0.676, 0.622, 0.297], [6.693, 7.597, 6.224], [9.359, 6.526, 6.472], [2.711, 2.5, 9.696], [9.855, 8.621, 2.371]], "Y": [[0.111, 4.751, 9.126], [5.843, 2.286, 3.412], [2.023, 6.699, 4.193], [4.399, 9.534, 5.359], [2.529, 7.007, 7.395], [7.289, 9.096, 8.657], [7.668, 6.452, 0.712], [1.02, 1.735, 7.174], [8.013, 9.929, 4.614], [7.732, 2.468, 9.836], [5.507, 6.328, 3.54], [4.193, 7.293, 0.396]]}}, "run_times": ["a learned potential's quench at 7 K/ps in LAMMPS, 4 melts to a run, 4 runs (399 to 402 atoms): 3,704 to 3,891 s each on 4 vCPUs (AMD EPYC).", "a learned potential's quench of 6 small cells in LAMMPS (80 atoms): 207 s on 4 vCPUs (AMD EPYC).", "r²SCAN relaxation, 6 runs (77 to 80 atoms): 37 to 94 s each on 16 vCPUs (Intel Xeon).", "r²SCAN single point, 6 runs (77 to 80 atoms): 8 to 13 s each on 16 vCPUs (Intel Xeon).", "HSE06 single point, 6 runs (77 to 80 atoms): 20 to 43 s each on 16 vCPUs (Intel Xeon)."]}